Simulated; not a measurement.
{"material": "amorphous La₄₅Si₃₉Al₁₆ oxide", "family": "silicate, aluminate and oxynitride glasses", "design": {"Al": 16, "Mg": 0, "Sr": 0, "La": 45, "Y": 0, "Sc": 0, "Ta": 0, "Ti": 0, "nitrogen": 0}, "nominal_atomic_percent": {"La": 16.7, "Si": 14.47, "Al": 5.94, "O": 62.89}, "method": "One small cell of this glass, which a learned potential quenched from the melt. r²SCAN in the DFT code relaxed the atoms without spin, in a cell whose volume the potential had set, and HSE06 was run on the result. A gap lies between a cell's highest filled and lowest empty levels at Γ, so tail and defect states count. The formation energy is from the elements' crystals and O₂ and N₂ molecules, with no correction. The quench is many orders of magnitude faster than any real melt's, and the glass has no hydrogen or pores, so a deposited film may be denser or lighter. This composition may crystallise or unmix when it is really melted.", "check_against_measurements": "None of these values has been checked against measurements.", "atoms_in_the_cell": {"Al": 5, "La": 13, "O": 49, "Si": 11}, "shows_crystalline_order": false, "formation_energy_ev_per_atom": -3.351, "r2scan_gap_ev": 4.475, "hse06_gap_ev": 5.597, "relaxation": {"converged": true, "steps": 6, "energy_change_ev": -0.104, "largest_force_left_ev_per_angstrom": 0.044}, "structure_from_the_learned_potential": {"cubic_cell_side_angstrom": 10.442, "positions_angstrom": {"Al": [[9.608, 5.459, 8.975], [4.96, 7.99, 1.003], [1.914, 6.542, 8.527], [6.352, 6.595, 5.279], [7.804, 9.285, 6.297]], "La": [[9.871, 7.793, 1.039], [1.328, 3.722, 2.668], [6.065, 4.647, 9.801], [7.165, 0.348, 0.954], [4.106, 4.353, 6.037], [9.931, 0.188, 4.134], [3.682, 8.642, 6.312], [2.547, 2.974, 8.883], [8.101, 4.195, 3.529], [0.151, 9.709, 7.92], [3.466, 0.477, 2.258], [0.168, 6.765, 5.32], [7.005, 1.89, 7.374]], "O": [[4.815, 9.668, 0.382], [9.9, 3.826, 9.553], [8.422, 6.82, 2.83], [0.494, 9.631, 0.1], [8.166, 6.341, 9.531], [5.676, 0.841, 2.924], [9.425, 8.815, 5.644], [8.561, 0.15, 7.355], [0.831, 8.749, 2.965], [7.505, 4.253, 7.905], [8.099, 8.865, 10.15], [1.659, 7.804, 7.304], [7.798, 5.667, 5.62], [7.249, 8.157, 7.639], [3.8, 1.426, 10.216], [4.835, 3.559, 8.163], [2.442, 7.303, 4.444], [2.554, 4.413, 0.529], [9.473, 1.38, 0.373], [3.444, 8.512, 2.167], [5.98, 4.153, 1.81], [4.943, 6.634, 6.269], [1.44, 1.489, 1.314], [3.829, 9.961, 8.224], [3.622, 4.283, 3.351], [8.72, 3.209, 5.857], [9.764, 5.397, 7.214], [6.228, 8.298, 2.165], [3.044, 6.858, 9.894], [8.028, 1.665, 3.489], [2.77, 2.4, 6.311], [5.876, 7.318, 9.959], [10.415, 4.922, 4.044], [1.145, 0.241, 6.055], [6.877, 0.181, 5.394], [0.954, 1.231, 9.065], [6.118, 0.636, 9.144], [9.471, 3.699, 1.661], [5.786, 5.668, 3.887], [0.413, 6.559, 9.507], [4.36, 6.143, 1.522], [3.47, 0.127, 4.841], [7.511, 2.839, 10.367], [5.999, 2.617, 5.053], [2.407, 5.082, 7.684], [8.473, 9.4, 2.684], [6.989, 8.14, 4.723], [1.591, 1.681, 3.961], [1.768, 6.556, 1.878]], "Si": [[4.579, 0.19, 9.479], [2.852, 5.961, 0.759], [6.571, 1.321, 4.219], [7.502, 8.136, 3.123], [2.309, 1.168, 5.365], [7.3, 7.759, 9.24], [2.181, 7.83, 2.943], [9.082, 3.007, 0.245], [8.458, 4.57, 6.646], [0.58, 0.802, 0.146], [4.925, 4.976, 2.689]]}}, "structure_relaxed_by_dft": {"cubic_cell_side_angstrom": 10.442, "positions_angstrom": {"Al": [[9.605, 5.452, 8.952], [4.966, 7.975, 0.989], [1.913, 6.547, 8.514], [6.332, 6.617, 5.285], [7.802, 9.286, 6.3]], "La": [[9.887, 7.763, 1.058], [1.321, 3.735, 2.647], [6.066, 4.667, 9.797], [7.171, 0.36, 0.949], [4.113, 4.368, 6.033], [9.926, 0.192, 4.179], [3.635, 8.668, 6.32], [2.551, 2.952, 8.838], [8.071, 4.207, 3.525], [0.117, 9.718, 7.943], [3.463, 0.48, 2.248], [0.175, 6.772, 5.294], [6.98, 1.903, 7.339]], "O": [[4.823, 9.668, 0.408], [9.887, 3.832, 9.563], [8.43, 6.807, 2.833], [0.476, 9.643, 0.157], [8.163, 6.327, 9.526], [5.679, 0.833, 2.912], [9.425, 8.826, 5.646], [8.547, 0.153, 7.351], [0.838, 8.685, 3.011], [7.495, 4.251, 7.893], [8.129, 8.852, 10.141], [1.638, 7.809, 7.295], [7.771, 5.66, 5.603], [7.281, 8.157, 7.647], [3.797, 1.416, 10.241], [4.835, 3.545, 8.159], [2.461, 7.241, 4.442], [2.55, 4.418, 0.473], [9.469, 1.396, 0.385], [3.443, 8.498, 2.185], [6.001, 4.181, 1.823], [4.949, 6.672, 6.307], [1.441, 1.516, 1.319], [3.89, 9.982, 8.224], [3.621, 4.275, 3.323], [8.684, 3.225, 5.825], [9.749, 5.403, 7.193], [6.238, 8.255, 2.15], [3.036, 6.891, 9.89], [8.021, 1.679, 3.482], [2.783, 2.381, 6.326], [5.884, 7.327, 9.94], [10.427, 4.929, 4.029], [1.18, 0.202, 6.06], [6.893, 0.193, 5.387], [0.957, 1.206, 9.08], [6.133, 0.652, 9.197], [9.491, 3.699, 1.68], [5.752, 5.675, 3.899], [0.413, 6.547, 9.495], [4.363, 6.141, 1.495], [3.48, 0.146, 4.824], [7.507, 2.867, 10.41], [5.975, 2.603, 5.035], [2.411, 5.098, 7.664], [8.474, 9.386, 2.686], [6.997, 8.142, 4.714], [1.569, 1.689, 3.984], [1.779, 6.52, 1.881]], "Si": [[4.598, 0.198, 9.508], [2.855, 5.958, 0.735], [6.565, 1.321, 4.205], [7.508, 8.118, 3.118], [2.315, 1.166, 5.367], [7.315, 7.756, 9.241], [2.199, 7.79, 2.952], [9.08, 3.022, 0.266], [8.442, 4.577, 6.635], [0.574, 0.812, 0.166], [4.921, 4.985, 2.687]]}}, "run_times": ["a learned potential's quench at 7 K/ps in LAMMPS, 4 melts to a run, 4 runs (399 to 404 atoms): 4,509 to 4,638 s each on 4 vCPUs (AMD EPYC).", "a learned potential's quench of 6 small cells in LAMMPS (78 atoms): 289 s on 4 vCPUs (AMD EPYC).", "r²SCAN relaxation, 6 runs (78 to 81 atoms): 45 to 65 s each on 16 vCPUs (AMD EPYC, Intel Xeon).", "r²SCAN single point, 6 runs (78 to 81 atoms): 6 to 12 s each on 16 vCPUs (AMD EPYC).", "HSE06 single point, 6 runs (78 to 81 atoms): 15 to 79 s each on 16 vCPUs (AMD EPYC, Intel Xeon)."]}